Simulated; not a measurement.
{"series": "Adsorption of the fluoromethanes on Si(110), with one H on each top Si atom", "what_changes": "the number of F", "about": "These values are gathered from the members' own records, and the series may have further members that aren't given here. A pair of members is compared in the methods that have both. The methods disagree on it if two put it in opposite orders, each by more than any stated margin, and it's otherwise too close to tell if one is within that margin. Signs are counted likewise. A percentage is null where the mean size is within the margin. Agreement between methods doesn't show that they're right.", "quantities": [{"quantity": "adsorption energy, in eV", "methods_and_checks": ["Plane-wave PAW DFT, with one adsorbate in a periodic slab's cell. A learned potential proposed the poses, r²SCAN+rVV10 relaxed the best, and the other functionals took its lowest structure, which they relaxed again on metals and left as it was elsewhere, so another form may be lower in them. Each value is for the lowest structure found in which the adsorbate stays whole, counted from the clean slab and the free adsorbate, and is negative for binding. A member that reacted in every start, or in effect in its lowest structure, is missing. Reactions weren't searched for and no barrier was calculated, so a member with no remark on a lower product may be only metastable too. Members can also differ in their cell, as each one's coverage shows, and unlike surfaces in their slab's thickness and in how fully they're ended."], "members": [{"member": "CH4", "note": "0.8 per nm²; no bond to the surface; its class is unchecked against measurements", "r²SCAN+rVV10": -0.1, "rev-vdW-DF2": -0.1, "RPBE-D3": -0.11, "HSE06-D3": -0.12, "ωB97M-V": -0.12}, {"member": "CHF3", "note": "0.8 per nm²; no bond to the surface; its class is unchecked against measurements", "r²SCAN+rVV10": -0.16, "rev-vdW-DF2": -0.14, "RPBE-D3": -0.12, "HSE06-D3": -0.14, "ωB97M-V": -0.17}, {"member": "CF4", "note": "0.8 per nm²; no bond to the surface; its class is unchecked against measurements", "r²SCAN+rVV10": -0.15, "rev-vdW-DF2": -0.12, "RPBE-D3": -0.09, "HSE06-D3": -0.11, "ωB97M-V": -0.15}], "agreement": {"margin": 0.05, "all methods": {"on_each_member's_sign": {"agree": 3, "disagree": 0}, "on_each_pair's_order": {"agree": 0, "disagree": 0, "too_close_to_tell": 3}}, "rev-vdW-DF2 against r²SCAN+rVV10": {"on_each_member's_sign": {"agree": 3, "disagree": 0}, "on_each_pair's_order": {"agree": 0, "disagree": 0, "too_close_to_tell": 3}, "mean_difference": 0.0167, "mean_absolute_difference_as_percent_of_the_mean_size": 12.2, "mean_absolute_difference_in_changes_between_members_as_percent_of_their_mean_size": null}, "RPBE-D3 against r²SCAN+rVV10": {"on_each_member's_sign": {"agree": 3, "disagree": 0}, "on_each_pair's_order": {"agree": 0, "disagree": 0, "too_close_to_tell": 3}, "mean_difference": 0.03, "mean_absolute_difference_as_percent_of_the_mean_size": 26.8, "mean_absolute_difference_in_changes_between_members_as_percent_of_their_mean_size": null}, "HSE06-D3 against r²SCAN+rVV10": {"on_each_member's_sign": {"agree": 3, "disagree": 0}, "on_each_pair's_order": {"agree": 0, "disagree": 0, "too_close_to_tell": 3}, "mean_difference": 0.0133, "mean_absolute_difference_as_percent_of_the_mean_size": 19.5, "mean_absolute_difference_in_changes_between_members_as_percent_of_their_mean_size": null}, "ωB97M-V against r²SCAN+rVV10": {"on_each_member's_sign": {"agree": 3, "disagree": 0}, "on_each_pair's_order": {"agree": 0, "disagree": 0, "too_close_to_tell": 3}, "mean_difference": -0.01, "mean_absolute_difference_as_percent_of_the_mean_size": 7.3, "mean_absolute_difference_in_changes_between_members_as_percent_of_their_mean_size": null}}}]}